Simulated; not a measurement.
{"formula": "Ca2RuF8", "space_group": "C2/m", "property": "lattice thermal conductivity", "of": {"temperature_K": 300}, "method": {"name": "harmonic phonons by finite displacements in r²SCAN", "program": "Our DFT code for the forces and phonopy 4.13 for the interpolation, with our own scripts for the force constants and sums", "known_error": "In our tests of r²SCAN, 11 of 136 crystals with a measured structure had an imaginary mode, and in 7 crystals whose lowest mode was at 20i to 73i cm⁻¹, VASP's lay within 9 cm⁻¹ of it."}, "notes": ["Wavevectors q are in the reciprocal axes of the conventional cell.", "The remaining notes are on the crystal's structure and ground state.", "r²SCAN can choose the wrong magnetic order, or give one to a crystal that really has none."], "caution": "Some of these results are doubtful; see the notes after them.", "values": {"conductivity_W_per_m_K": null}, "structure": {"cell": {"a": 9.609, "b": 7.253, "c": 4.519, "beta": 109.64}, "sites": [["Ca", "4i", 0.3435, 0, 0.6399], ["Ru", "2a", 0, 0, 0], ["F", "4i", 0.1213, 0, 0.7551], ["F", "4i", 0.4095, 0, 0.1909], ["F", "8j", 0.1356, 0.182, 0.2662]], "relaxed_in": "r²SCAN", "starting_structure": "a guess, made by putting other elements into another crystal's structure, and relaxing or resizing it with learned potentials"}, "ground_state": {"method": "r²SCAN", "program": "our DFT code", "energy_above_hull_meV_per_atom": 0, "magnetic_order": "antiferromagnetic"}, "notes_on_the_results": {"notes": ["No conductivity was calculated, since the Boltzmann equation needs every phonon to be real.", "There are imaginary modes at 3 of the 6 wavevectors that were calculated. The lowest calculated mode is 43i cm⁻¹ at q = (0, 0, 1/2). It has 100% of its kinetic energy on F. F moves furthest. So the crystal would distort at 0 K, unless zero-point motion prevents it. Heat can make such a structure stable, which harmonic phonons can't show.", "The remaining notes are on the crystal's structure and ground state.", "Without a U, the gap in r²SCAN of a compound with moments on an open d shell can be several times too narrow.", "The ground state leaves out spin–orbit coupling, which is strong on Ru, and can change or remove the moments, and with them the order and any gap."]}, "run_times": {"this_property": ["Our DFT code, r²SCAN single point, 92 runs (spin-polarised): from 16 s (22 atoms, 96 k-points) to 2.0 min (44 atoms, 48 k-points) on 16 vCPUs, summing to 65 min.", "Our DFT code, PBEsol+U single point, 4 runs (22 atoms, spin-polarised): from 9 s (18 k-points, light settings) to 15 s (45 k-points) on 4 vCPUs (AMD EPYC), summing to 50 s.", "Our DFT code, PBEsol+U single point (22 atoms, 128 k-points, spin-polarised): 16 s on 16 vCPUs (AMD EPYC).", "Our DFT code, PBEsol+U search for the lowest filling of the orbitals, 2 runs (22 atoms, 12 k-points, spin-polarised, light settings): 10 to 43 s each on 4 vCPUs (AMD EPYC).", "Our DFT code, PBEsol+U relaxation (22 atoms, 45 k-points, spin-polarised, 6 steps): 12 s on 16 vCPUs (AMD EPYC).", "Our DFT code, PBEsol+U single point with band energies, 2 runs (22 atoms, 128 k-points, spin-polarised): 24 s (bands at 36 k-points) and 31 s (bands at 84 k-points) on 16 vCPUs (AMD EPYC).", "Our DFT code, PBEsol+U DFPT permittivity and Born charges with their ground state (22 atoms, 60 k-points, further k-points of its own for the field's response, spin-polarised): 52 s on 16 vCPUs (AMD EPYC).", "phonopy, phonon spectrum and thermal properties from given force constants (11 atoms): 4 s on 4 vCPUs (AMD EPYC).", "phonopy, phonon density of states from given force constants (11 atoms): 3 s on 4 vCPUs (AMD EPYC).", "Together these used 18 vCPU-hours."]}}